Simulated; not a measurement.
{"property": "segregation of a dopant, solute or vacancy to a planar fault", "host": "InN", "host_structure": "wurtzite", "fault": "I2 stacking fault on (0 0 0 1)", "guest": "Sn on a site of In, at a charge of +1", "series": ["Guests on sites of In at the I2 stacking fault on (0 0 0 1) in wurtzite InN"], "definition": "A segregation energy is that of the cell with the guest at a site, less that with it at the reference, 11.1 Å from the fault's middle. A negative one means that the fault binds the guest. The cell has a uniform background of opposite charge, and no free carriers. The record is for this charge alone, which needn't be the stable one. The fault is polar: in r²SCAN an electron's potential energy steps by −0.19 eV across it, as the height rises towards the cation face. So a positive guest lies 0.190 eV higher anywhere above the fault, until free carriers screen the step. Its energies are shifted to count from the crystal on the other side, with the repeated cell's own field taken out. Every method takes r²SCAN's step, so they agree more than they otherwise would.", "method": "r²SCAN, with plane waves and PAW, in a fixed periodic cell of 192 sites, in which the faults lie 23 Å apart and the guest 12.3 Å from its images. The learned potential PET-MAD, which knows no charge, relaxed 24 starts, with the guest or its neighbours pushed off each site. r²SCAN relaxed every atom, from each ideal site, shaken and without symmetry. The plane waves faded out smoothly about a cutoff of 510 eV, with Gaussian smearing of 0.01 eV, and energies are taken to zero width. The k-mesh was 2×2×1, shifted off Γ. The DFT code's search for lower electronic states ran on each final structure, and included magnetic ones. HSE06 and PBEsol repeated the main sites as single points on r²SCAN's structures, at 480 and 480 eV. The structures were scaled by 0.998 for PBEsol, which brings the pure host to that functional's own volume. There is no spin–orbit coupling, and no vibration or temperature. Neighbours are listed out to 2.64 Å, or to 1.22 times the nearest one's distance if that is more.", "known_errors": "No segregation energy has been checked against a measurement. Wider or longer cells moved ten guests' energies by 0.003 eV (3%) on average, and at most by 0.019. A search with about three times the starts, and harder shakes, changed one of 32 cases drawn at random by over 0.01 eV: an interstitial H, by 0.08. None of those guests had a lone pair.", "segregation_energy_on_the_site_nearest_the_fault's_middle_eV": {"r2SCAN": 0.112, "HSE06": 0.115, "PBEsol": 0.111}, "agreement": "The methods agree on the sign. They span 0.004, or 4% of their mean size.", "lowest_site_near_the_fault": {"height_ang": -5.39, "segregation_energy_eV": {"r2SCAN": -0.002, "HSE06": -0.008, "PBEsol": 0.004}}, "sites": [{"height_ang": 0.35, "segregation_energy_eV": {"r2SCAN": 0.112, "HSE06": 0.115, "PBEsol": 0.111}, "r2SCAN": {"without_the_guest": {"stacking": "cubic", "neighbours_ang": "3 N at 2.166, 1 N at 2.174", "bader_charge_e": 1.54}, "neighbours_ang": "4 N at 2.091", "move_off_the_site_ang": 0.0, "bader_charge_e": 1.97, "gap_on_a_mesh_that_misses_the_band_edges_eV": 1.03}}, {"height_ang": -2.53, "segregation_energy_eV": {"r2SCAN": 0.02, "HSE06": 0.017, "PBEsol": 0.023}, "r2SCAN": {"without_the_guest": {"stacking": "cubic", "neighbours_ang": "3 N at 2.164, 1 N at 2.174", "bader_charge_e": 1.55}, "neighbours_ang": "3 N at 2.087, 1 N at 2.094", "move_off_the_site_ang": 0.0, "bader_charge_e": 1.99, "gap_on_a_mesh_that_misses_the_band_edges_eV": 1.08}}, {"height_ang": 3.22, "segregation_energy_eV": {"r2SCAN": 0.189}, "r2SCAN": {"without_the_guest": {"stacking": "hexagonal", "neighbours_ang": "4 N at 2.165", "bader_charge_e": 1.54}, "neighbours_ang": "4 N at 2.089", "move_off_the_site_ang": 0.0, "bader_charge_e": 1.98, "gap_on_a_mesh_that_misses_the_band_edges_eV": 1.01}}, {"height_ang": -5.39, "segregation_energy_eV": {"r2SCAN": -0.002, "HSE06": -0.008, "PBEsol": 0.004}, "r2SCAN": {"without_the_guest": {"stacking": "hexagonal", "neighbours_ang": "3 N at 2.163, 1 N at 2.168", "bader_charge_e": 1.55}, "neighbours_ang": "4 N at 2.088", "move_off_the_site_ang": 0.0, "bader_charge_e": 1.99, "gap_on_a_mesh_that_misses_the_band_edges_eV": 1.13}}, {"height_ang": 8.95, "segregation_energy_eV": {"r2SCAN": 0.191}, "r2SCAN": {"without_the_guest": {"stacking": "hexagonal", "neighbours_ang": "3 N at 2.163, 1 N at 2.168", "bader_charge_e": 1.55}, "neighbours_ang": "4 N at 2.088", "move_off_the_site_ang": 0.0, "bader_charge_e": 2.0, "gap_on_a_mesh_that_misses_the_band_edges_eV": 1.05}}, {"height_ang": -11.12, "role": "the reference", "stands_at_eV": 0.0, "r2SCAN": {"without_the_guest": {"stacking": "hexagonal", "neighbours_ang": "3 N at 2.163, 1 N at 2.168", "bader_charge_e": 1.55}, "neighbours_ang": "4 N at 2.088", "move_off_the_site_ang": 0.0, "bader_charge_e": 2.0, "gap_on_a_mesh_that_misses_the_band_edges_eV": 1.1}}], "clean_fault_r2SCAN": {"energy_mJ_per_m2": 83.4, "expansion_along_the_normal_ang": 0.038, "volume_for_each_site_ang3": 15.62}, "perfect_crystal_r2SCAN": {"space_group": "P6_3mc (186)", "unstrained_cell_to_which_the_indices_refer": {"a_ang": 3.548, "b_ang": 3.548, "c_ang": 5.722, "alpha": 90.0, "beta": 90.0, "gamma": 120.0}, "bulk_modulus_at_fixed_shape_and_sites_GPa": 140, "unstrained_gap_eV": 0.08}, "structures_r2SCAN": {"about": "The atoms are those nearest the guest, in Å from it, with z along the fault's normal.", "cell_ang": [[10.643, -6.145, 0.0], [0.0, 12.289, 0.0], [-1.774, -1.024, 22.926]], "at_a_height_of_0.35_ang": ["Sn 0.000 0.000 0.000", "N -1.711 -0.988 -0.681", "N 0.000 1.976 -0.681", "N 1.712 -0.988 -0.681", "N 0.000 0.000 2.093", "In -1.787 1.032 2.876", "In 0.000 -2.064 2.876", "In 1.787 1.032 2.876", "In -1.768 -1.020 -2.899", "In 1.768 -1.020 -2.899", "In 0.000 2.042 -2.899", "In 1.789 3.074 0.006", "In 3.556 0.012 0.006", "In -1.767 -3.086 0.006", "In 1.768 -3.086 0.006", "In -3.556 0.012 0.007", "In -1.789 3.074 0.006"], "at_the_reference": ["Sn 0.000 0.000 0.000", "N 1.711 0.988 -0.672", "N 0.000 -1.976 -0.672", "N -1.711 0.988 -0.672", "N 0.000 0.000 2.089", "In 1.787 1.032 2.866", "In 0.000 -2.063 2.867", "In -1.787 1.032 2.866", "In 1.771 1.022 -2.883", "In 0.000 -2.045 -2.882", "In -1.771 1.022 -2.883", "N 0.000 0.000 -3.554", "In 1.767 3.086 0.007", "In 3.556 -0.013 0.007", "In -1.789 -3.073 0.007", "In 1.789 -3.073 0.007", "In -3.556 -0.013 0.007", "In -1.767 3.086 0.007"]}, "run_times": ["r²SCAN relaxation of the perfect crystal, in the DFT code (4 atoms): 14 s on 8 vCPUs (AMD EPYC).", "r²SCAN relaxation of a fault, with single points of it and of the perfect crystal, in the DFT code, 2 runs (16 to 36 atoms): 78 to 188 s each on 16 vCPUs (AMD EPYC).", "a search of a guest's sites and forms on the learned potential PET-MAD (192 atoms): 92 s on 16 vCPUs (Intel Xeon).", "r²SCAN runs of the wide cell without a guest, in the DFT code, 2 runs (192 atoms): 71 to 160 s each on 16 vCPUs (AMD EPYC, Intel Xeon).", "r²SCAN relaxation and single point of a guest at one site, in the DFT code, 6 runs (192 atoms): 245 to 717 s each on 16 vCPUs (AMD EPYC, Intel Xeon).", "HSE06 single points on r²SCAN's structures, in the DFT code (192 atoms): 95 s on one H100.", "PBEsol search for the perfect crystal's volume, in the DFT code (4 atoms): 5 s on 8 vCPUs (AMD EPYC).", "PBEsol single points on r²SCAN's structures, in the DFT code, 4 runs (192 atoms): 161 to 397 s each on 16 vCPUs (AMD EPYC, AMD EPYC 9755, Intel Xeon)."]}